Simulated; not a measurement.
{"material": "I4/mcm CuAl₂(101) on Pm-3m Ca₃BiN(100)", "family": "metals on semiconductors and insulators", "design": {"substrate": "Ca3BiN", "film": "CuAl2", "fit": 1}, "method": "One abrupt interface between two stoichiometric slabs in vacuum, at 0 K, with the film strained to the substrate. Indices are on the axes of each space group's standard setting. Each crystal was relaxed beforehand in r²SCAN+rVV10 in VASP. The learned potential PET-MAD ranked its faces and endings, and with D3 chose the arrangement, and but for magnetic metals and some other magnets set the film's thinning and inner displacements and each slab's far face, which DFT holds as they are. r²SCAN+rVV10 in our DFT code (PAW, 480 eV, dipole correction) relaxed up to 6 Å on each side of the interface, and the same atoms of each slab alone, for up to three pairs of endings. The values are those of the pair with the highest work of separation less the cost of its two cuts, which is the potential's less what the bare slabs gain in DFT. Band edges are those of the unstrained bulk crystals in HSE06, plus any spin–orbit shift, lined up by the atoms' potentials in each slab's middle, and followed to the interface along any field there. The spin–orbit shifts of Ca₃BiN are HSE06's own, on that build. They're how far the whole zone's edges move, against the mean potential, when the coupling is turned on.", "check_against_measurements": {"summary": "The barriers were compared with published measurements on 249 pairs, whatever face was measured and with a pair's two barriers related by its measured gap, and were 0.45 eV off for electrons and 0.53 for holes (root mean square), with the largest misses on wide gaps. Their differences between two substrates under one metal beat predicting none, though for electrons only narrowly without the gaps of over 5 eV, but those between two metals on one substrate didn't: they were 0.44 eV off against 0.38, though 70% of those measured at 0.2 eV or more had the right sign. The works were compared with those of 62 pairs, mostly from liquid drops on ceramics or glass and then raised by 28% (the median by which the solid metals' calculated surface energies exceed their liquids' measured surface tensions), and were 0.76 J/m² too high on average, most of all on nitrides, SiC and diamond, and their differences were worse than predicting none (1.04 against 0.54 J/m²). The dipole is unchecked. Where two metals' barriers were calculated to differ by 0.65 eV or more, the measured difference was typically a third of that, so a ranking of metals is the calculation's, and may not hold in real contacts. The 25 electron barriers that were calculated at 0.6 eV or less, with 1.5 eV or more for holes, were 0.5 eV too low on average. About a fifth of the library was added after this comparison: most of its magnets, ordered alloys and semimetals, every crystal of over 24 atoms, and those with Pr, Nd or a noble gas. Eleven electron barriers with those metals, seven of them Cr's, were then 0.77 eV off, or 0.43 without Cr on BN, which was 2.2 eV too low. Three more were stopped unfinished.", "properties": {"electron barrier": {"bar": "missed, with an error in a change of substrate of 0.63 eV, against a bar of 0.40 and 1.31 for predicting no change", "least_change_taken_as_resolved": "0.65 eV"}, "hole barrier": {"bar": "missed, with an error in a change of substrate of 0.80 eV, against a bar of 0.40 and 1.71 for predicting no change", "least_change_taken_as_resolved": "0.8 eV"}}, "failed": {"a barrier's change between two metals on one substrate": "an error of 0.44 eV, against a bar of 0.40 and 0.38 for predicting no change", "work of separation": "an error in a change of 1.04 J/m², against a bar of 0.45 and 0.54 for predicting no change"}}, "known_limit": "Against measurements of liquid metals on crystals with a gap, this method's works of separation did worse than predicting no change. They are those of ideal, clean faces, and can be many times the measured ones, above all on diamond, SiC and nitrides.", "warnings": ["Nothing tests how far the two crystals would react in time, or whether this interface could be grown. Other faces, endings or oxygen contents can give very different values."], "caution": "Some of these results are doubtful; see the notes after them.", "substrate": {"formula": "Ca3BiN", "space_group": "Pm-3m", "lattice_lengths_A": [4.877, 4.877, 4.877], "face": "(100)", "cells_in_the_ending": 2, "outer_planes_before_relaxing": "Ca₂N, Ca₂Bi₂ at 2.4 Å", "on_the_relaxed_bare_face": "each element's outermost atom lies at a depth of 0.0 Å for Ca, 0.1 Å for N and 2.2 Å for Bi", "hse06_gap_eV": 0.6, "r2scan_rvv10_gap_without_spin_orbit_coupling_eV": 0.7, "spin_orbit_coupling_included": true, "bare_ionisation_energy_eV": 2.09, "bare_electron_affinity_eV": 1.49}, "film": {"formula": "CuAl2", "space_group": "I4/mcm", "lattice_lengths_A": [5.99, 5.99, 4.791], "face": "(101)", "cells_in_the_ending": 1, "outer_planes_before_relaxing": "Al, Cu at 0.3 Å, Al at 0.7 Å, Al at 1.9 Å", "on_the_relaxed_bare_face": "each element's outermost atom lies at a depth of 0.0 Å for Al and 0.3 Å for Cu", "note": "The lattice lengths are the unstrained crystal's, and the bare levels the strained film's.", "bare_work_function_eV": 4.59}, "fit": "4 cells of CuAl₂(101) on 4 of Ca₃BiN(100), with [1-1-1] along [001], in 95.1 Å² and 184 atoms; the film is strained by +3.4% and +0.2% in the plane and −1.7% along its normal", "values": {"electron_barrier_eV": 0.63, "hole_barrier_eV": -0.02, "work_of_separation_J_per_m2": 1.58, "shortest_distance_across_A": 1.82, "interface_dipole_eV": 2.48}, "standard_errors": {}, "definitions": {"electron_barrier_eV": "The substrate's conduction edge less the Fermi level.", "hole_barrier_eV": "The Fermi level less the substrate's valence edge.", "work_of_separation_J_per_m2": "The energy to part the interface into two relaxed slabs, with the film still strained.", "shortest_distance_across_A": "The shortest distance between an atom of the substrate and one of the film.", "interface_dipole_eV": "How far joining raises the film's levels against the substrate's, from where a common vacuum level puts them."}, "search": ["the learned potential PET-MAD, with D3's dispersion, relaxed 32 placings of 2 pairs of endings, and has a work of separation of 1.69 J/m² for this one", "Ca₃BiN(100) is made neutral by a partly filled outer plane, and ends, before relaxing and in 2 cells of its face, in Ca₂N, Ca₂Bi₂ at 2.4 Å", "CuAl₂ ends, before relaxing and in one cell of its face, in Al, Cu at 0.3 Å, Al at 0.7 Å, Al at 1.9 Å"], "other_endings": ["in the same DFT with Ca₃BiN ending in CaBi, Ca₄N₂ at 2.4 Å, which ranks 0.51 J/m² behind: electron barrier 0.66 eV, hole barrier −0.05 eV, dipole +0.92 eV and work of separation 1.20 J/m², with a bare ionisation energy of 3.62 eV for Ca₃BiN and Cu–Bi nearest across (its joined cell's furthest atom, of Al, moved 0.94 Å; less sure, for a negative barrier)"], "bonding": "shortest distance across 1.82 Å (Al–N, the film's atom first); contacts within 1.17 times their covalent radii and 0.7 Å of both atoms' shortest: Al–N 2.1 per nm² at 1.82–1.95 Å, Cu–N 1.1 per nm² at 2.01 Å, Cu–Ca 4.2 per nm² at 2.75–3.35 Å, Al–Bi 1.1 per nm² at 2.87 Å, Al–Ca 7.4 per nm² at 3.06–3.35 Å", "structure": {"cell_A": [[0.0, 4.877, 0.0], [-19.508, 0.0, 0.0], [0.0, 0.0, 50.4]], "symbols": "Ca Ca N Ca Bi Ca Bi Ca Ca N Ca Ca N Ca Bi Ca Bi Ca Ca N Ca Ca N Ca Bi Ca Bi Ca Ca N Ca Ca N Ca Bi Ca Bi Ca Ca N Ca Ca N Ca Bi Ca Bi Ca Ca N Ca Ca N Ca Bi Ca Bi Ca Ca N Ca Ca N Ca Bi Ca Bi Ca Ca N Ca Ca N Ca Bi Ca Bi Ca Ca N Ca Ca N Ca Bi Ca Bi Ca Ca N Ca Ca N Ca Bi Ca Bi Ca Ca N Al Cu Al Al Cu Al Al Cu Al Al Cu Al Al Cu Al Al Cu Al Al Cu Al Al Cu Al Al Cu Al Al Cu Al Al Cu Al Al Cu Al Al Cu Al Al Cu Al Al Cu Al Al Cu Al Al Cu Al Al Cu Al Al Cu Al Al Cu Al Al Cu Al Al Cu Al Al Cu Al Al Cu Al Al Cu Al Al Cu Al Al Cu Al Al Cu Al", "substrate_atoms": 100, "positions_from_the_learned_potential_A": [[-0.31, 2.44, 6.66], [-2.96, 4.87, 6.58], [-2.41, 2.44, 6.65], [-2.73, 2.44, 8.95], [-19.44, 4.88, 8.83], [-7.14, 2.44, 9.09], [-4.94, 4.87, 9.14], [-0.03, 2.44, 11.34], [-2.43, 4.88, 11.39], [-2.43, 2.44, 11.45], [-4.86, 2.44, 11.5], [-7.33, 0.0, 11.43], [-7.33, 2.44, 11.39], [-2.44, 2.44, 13.85], [0.0, 0.0, 13.85], [-7.32, 2.44, 13.85], [-4.88, 0.0, 13.85], [0.0, 2.44, 16.29], [-2.44, 0.0, 16.29], [-2.44, 2.44, 16.29], [-4.88, 2.44, 16.29], [-7.32, 0.0, 16.29], [-7.32, 2.44, 16.29], [-2.44, 2.44, 18.73], [0.0, 0.0, 18.73], [-7.32, 2.44, 18.73], [-4.88, 0.0, 18.73], [0.0, 2.44, 21.17], [-2.44, 0.0, 21.17], [-2.44, 2.44, 21.17], [-4.88, 2.44, 21.17], [-7.32, 0.0, 21.17], [-7.32, 2.44, 21.17], [-2.44, 2.44, 23.61], [0.0, 0.0, 23.61], [-7.32, 2.44, 23.61], [-4.88, 0.0, 23.61], [-19.47, 2.43, 25.85], [-2.45, 0.0, 25.98], [-2.42, 2.44, 26.03], [-4.89, 2.48, 26.08], [-7.32, 0.02, 26.08], [-7.36, 2.46, 26.12], [-2.06, 2.4, 28.31], [-0.03, 4.85, 28.13], [-7.48, 2.48, 28.64], [-4.87, 0.12, 28.29], [-4.57, 2.63, 30.22], [-6.89, 0.1, 31.32], [-6.59, 2.52, 31.14], [-10.06, 2.44, 6.66], [-12.71, 4.87, 6.58], [-12.16, 2.44, 6.65], [-12.48, 2.44, 8.95], [-9.69, 4.88, 8.83], [-16.9, 2.44, 9.09], [-14.7, 4.87, 9.14], [-9.78, 2.44, 11.34], [-12.18, 4.88, 11.39], [-12.18, 2.44, 11.45], [-14.61, 2.44, 11.5], [-17.08, 0.0, 11.43], [-17.08, 2.44, 11.39], [-12.19, 2.44, 13.85], [-9.75, 0.0, 13.85], [-17.07, 2.44, 13.85], [-14.63, 0.0, 13.85], [-9.75, 2.44, 16.29], [-12.19, 0.0, 16.29], [-12.19, 2.44, 16.29], [-14.63, 2.44, 16.29], [-17.07, 0.0, 16.29], [-17.07, 2.44, 16.29], [-12.19, 2.44, 18.73], [-9.75, 0.0, 18.73], [-17.07, 2.44, 18.73], [-14.63, 0.0, 18.73], [-9.75, 2.44, 21.17], [-12.19, 0.0, 21.17], [-12.19, 2.44, 21.17], [-14.63, 2.44, 21.17], [-17.07, 0.0, 21.17], [-17.07, 2.44, 21.17], [-12.19, 2.44, 23.61], [-9.75, 0.0, 23.61], [-17.07, 2.44, 23.61], [-14.63, 0.0, 23.61], [-9.77, 2.46, 26.06], [-12.24, 4.87, 26.14], [-12.18, 2.43, 26.21], [-14.64, 2.42, 26.14], [-17.03, 4.87, 25.99], [-17.05, 2.43, 25.96], [-12.12, 2.43, 28.65], [-9.73, 0.02, 28.54], [-17.32, 2.41, 28.36], [-14.71, 4.84, 28.53], [-15.06, 2.35, 30.89], [-17.65, 4.83, 30.6], [-17.31, 2.39, 30.73], [-14.23, 1.71, 43.82], [-16.66, 1.26, 43.61], [-16.03, 3.71, 43.17], [-13.47, 3.7, 42.1], [-17.73, 0.02, 41.73], [-15.46, 1.22, 41.37], [-16.12, 3.61, 40.23], [-13.83, 0.0, 39.89], [-18.04, 1.22, 39.53], [-15.55, 1.24, 38.44], [-14.83, 3.68, 38.07], [-17.43, 3.72, 37.73], [-18.13, 1.19, 36.42], [-15.74, 2.39, 36.27], [-14.98, 0.01, 35.9], [-17.26, 3.63, 34.91], [-16.65, 1.21, 34.32], [-14.39, 2.43, 34.11], [-14.87, 4.81, 33.12], [-18.38, 4.81, 33.23], [-17.91, 2.42, 32.44], [-9.35, 2.93, 43.82], [-11.79, 2.48, 43.61], [-11.15, 0.05, 43.17], [-8.59, 0.05, 42.1], [-12.85, 1.24, 41.73], [-10.58, 2.44, 41.37], [-11.25, 4.83, 40.23], [-8.96, 1.22, 39.89], [-13.16, 2.44, 39.53], [-10.67, 2.46, 38.44], [-9.95, 0.03, 38.07], [-12.55, 0.06, 37.73], [-13.13, 2.44, 36.58], [-10.89, 3.7, 36.24], [-10.15, 1.28, 35.85], [-12.49, 0.06, 34.75], [-11.81, 2.49, 34.4], [-9.6, 3.82, 34.01], [-10.28, 1.36, 32.74], [-12.8, 1.21, 32.53], [-12.45, 3.64, 32.23], [-4.47, 4.15, 43.82], [-6.91, 3.7, 43.61], [-6.28, 1.27, 43.17], [-3.72, 1.27, 42.1], [-7.98, 2.46, 41.73], [-5.71, 3.66, 41.37], [-6.37, 1.17, 40.23], [-4.08, 2.44, 39.89], [-8.28, 3.66, 39.53], [-5.79, 3.68, 38.44], [-5.07, 1.25, 38.07], [-7.67, 1.28, 37.73], [-8.34, 3.64, 36.57], [-6.14, 0.03, 36.25], [-5.53, 2.47, 35.89], [-7.76, 1.26, 34.5], [-7.15, 3.71, 34.38], [-4.96, 0.12, 34.06], [-5.68, 2.49, 32.86], [-8.23, 2.61, 32.29], [-10.05, 3.93, 31.22], [-19.1, 0.49, 43.82], [-2.03, 0.04, 43.61], [-1.4, 2.49, 43.17], [-18.35, 2.49, 42.1], [-3.1, 3.68, 41.73], [-0.83, 0.0, 41.37], [-1.49, 2.39, 40.23], [-18.71, 3.66, 39.89], [-3.41, 0.0, 39.53], [-0.92, 0.02, 38.44], [-0.2, 2.46, 38.07], [-2.8, 2.5, 37.73], [-3.57, 4.84, 36.61], [-1.23, 1.24, 36.27], [-0.45, 3.73, 35.76], [-2.98, 2.52, 34.91], [-2.4, 0.04, 34.48], [-0.47, 1.5, 33.97], [-1.0, 3.78, 32.69], [-3.42, 3.66, 32.61], [-2.95, 1.24, 32.38]], "relaxed_positions_A": [[-0.31, 2.44, 6.66], [-2.96, 4.87, 6.58], [-2.41, 2.44, 6.65], [-2.73, 2.44, 8.95], [-19.44, 4.88, 8.83], [-7.14, 2.44, 9.09], [-4.94, 4.87, 9.14], [-0.03, 2.44, 11.34], [-2.43, 4.88, 11.39], [-2.43, 2.44, 11.45], [-4.86, 2.44, 11.5], [-7.33, 0.0, 11.43], [-7.33, 2.44, 11.39], [-2.44, 2.44, 13.85], [0.0, 0.0, 13.85], [-7.32, 2.44, 13.85], [-4.88, 0.0, 13.85], [0.0, 2.44, 16.29], [-2.44, 0.0, 16.29], [-2.44, 2.44, 16.29], [-4.88, 2.44, 16.29], [-7.32, 0.0, 16.29], [-7.32, 2.44, 16.29], [-2.44, 2.44, 18.73], [0.0, 0.0, 18.73], [-7.32, 2.44, 18.73], [-4.88, 0.0, 18.73], [0.0, 2.44, 21.17], [-2.44, 0.0, 21.17], [-2.44, 2.44, 21.17], [-4.88, 2.44, 21.17], [-7.32, 0.0, 21.17], [-7.32, 2.44, 21.17], [-2.44, 2.44, 23.61], [0.0, 0.0, 23.61], [-7.32, 2.44, 23.61], [-4.88, 0.0, 23.61], [-19.47, 2.43, 25.86], [-2.45, 0.0, 25.98], [-2.42, 2.44, 26.02], [-4.89, 2.48, 26.08], [-7.3, 0.02, 26.09], [-7.35, 2.46, 26.12], [-2.07, 2.41, 28.29], [-0.03, 4.85, 28.14], [-7.46, 2.49, 28.61], [-4.86, 0.13, 28.31], [-4.6, 2.64, 30.23], [-6.92, 0.14, 31.32], [-6.6, 2.55, 31.15], [-10.06, 2.44, 6.66], [-12.71, 4.87, 6.58], [-12.16, 2.44, 6.65], [-12.48, 2.44, 8.95], [-9.69, 4.88, 8.83], [-16.9, 2.44, 9.09], [-14.7, 4.87, 9.14], [-9.78, 2.44, 11.34], [-12.18, 4.88, 11.39], [-12.18, 2.44, 11.45], [-14.61, 2.44, 11.5], [-17.08, 0.0, 11.43], [-17.08, 2.44, 11.39], [-12.19, 2.44, 13.85], [-9.75, 0.0, 13.85], [-17.07, 2.44, 13.85], [-14.63, 0.0, 13.85], [-9.75, 2.44, 16.29], [-12.19, 0.0, 16.29], [-12.19, 2.44, 16.29], [-14.63, 2.44, 16.29], [-17.07, 0.0, 16.29], [-17.07, 2.44, 16.29], [-12.19, 2.44, 18.73], [-9.75, 0.0, 18.73], [-17.07, 2.44, 18.73], [-14.63, 0.0, 18.73], [-9.75, 2.44, 21.17], [-12.19, 0.0, 21.17], [-12.19, 2.44, 21.17], [-14.63, 2.44, 21.17], [-17.07, 0.0, 21.17], [-17.07, 2.44, 21.17], [-12.19, 2.44, 23.61], [-9.75, 0.0, 23.61], [-17.07, 2.44, 23.61], [-14.63, 0.0, 23.61], [-9.76, 2.46, 26.06], [-12.24, 4.87, 26.13], [-12.18, 2.43, 26.2], [-14.65, 2.43, 26.15], [-17.04, 4.86, 26.0], [-17.05, 2.42, 25.98], [-12.11, 2.44, 28.6], [-9.71, 0.02, 28.56], [-17.32, 2.41, 28.36], [-14.69, 4.84, 28.56], [-15.04, 2.34, 30.89], [-17.65, 4.84, 30.62], [-17.3, 2.39, 30.75], [-14.29, 1.69, 43.84], [-16.72, 1.24, 43.63], [-16.09, 3.69, 43.19], [-13.53, 3.69, 42.13], [-17.79, 0.01, 41.75], [-15.52, 1.2, 41.4], [-16.18, 3.59, 40.26], [-13.89, -0.02, 39.91], [-18.1, 1.2, 39.55], [-15.61, 1.22, 38.47], [-14.89, 3.67, 38.09], [-17.49, 3.7, 37.76], [-18.14, 1.18, 36.45], [-15.76, 2.37, 36.29], [-15.01, -0.0, 35.92], [-17.24, 3.62, 34.9], [-16.65, 1.21, 34.31], [-14.38, 2.42, 34.11], [-14.85, 4.81, 33.14], [-18.39, 4.8, 33.26], [-17.92, 2.44, 32.45], [-9.41, 2.91, 43.84], [-11.84, 2.46, 43.63], [-11.21, 0.03, 43.19], [-8.65, 0.03, 42.13], [-12.91, 1.22, 41.75], [-10.64, 2.42, 41.4], [-11.31, 4.81, 40.26], [-9.02, 1.2, 39.91], [-13.22, 2.42, 39.55], [-10.73, 2.44, 38.47], [-10.01, 0.01, 38.09], [-12.61, 0.05, 37.76], [-13.17, 2.41, 36.6], [-10.9, 3.67, 36.27], [-10.15, 1.25, 35.86], [-12.51, 0.04, 34.77], [-11.83, 2.47, 34.43], [-9.61, 3.83, 34.07], [-10.24, 1.39, 32.85], [-12.77, 1.18, 32.53], [-12.44, 3.6, 32.27], [-4.53, 4.13, 43.84], [-6.97, 3.68, 43.63], [-6.34, 1.25, 43.19], [-3.78, 1.25, 42.13], [-8.03, 2.44, 41.75], [-5.76, 3.64, 41.4], [-6.43, 1.15, 40.26], [-4.14, 2.42, 39.91], [-8.34, 3.64, 39.55], [-5.85, 3.66, 38.47], [-5.13, 1.23, 38.09], [-7.73, 1.27, 37.76], [-8.35, 3.63, 36.6], [-6.16, 0.03, 36.28], [-5.52, 2.47, 35.9], [-7.74, 1.27, 34.51], [-7.14, 3.73, 34.4], [-4.99, 0.13, 34.05], [-5.67, 2.52, 32.87], [-8.23, 2.65, 32.32], [-10.07, 4.02, 31.26], [-19.16, 0.47, 43.84], [-2.09, 0.02, 43.63], [-1.46, 2.47, 43.19], [-18.41, 2.47, 42.13], [-3.16, 3.66, 41.75], [-0.89, -0.02, 41.4], [-1.55, 2.37, 40.26], [-18.77, 3.64, 39.91], [-3.47, -0.01, 39.55], [-0.97, 0.0, 38.47], [-0.26, 2.45, 38.09], [-2.85, 2.48, 37.76], [-3.59, 4.83, 36.63], [-1.26, 1.22, 36.3], [-0.43, 3.71, 35.77], [-3.02, 2.51, 34.89], [-2.41, 0.03, 34.51], [-0.48, 1.49, 34.0], [-0.99, 3.77, 32.74], [-3.42, 3.66, 32.61], [-2.98, 1.23, 32.41]], "largest_force_eV_per_A": 0.012}, "notes_on_the_results": {"warnings": ["Ca₃BiN's bare levels, and so the dipole, are those of its partly filled plane, and may be far from a real surface's. So may the line-up, where the crystals hardly bond.", "A negative barrier's size isn't reliable, since the edges were corrected after the charge had settled, and the k-mesh misses the band's extremum. It means that there is little or no barrier, and that the other is about the gap.", "The joined cell has rearranged, moving an atom of Al in CuAl₂ by 3.1 Å, and another search could end elsewhere.", "The comparison with measurements had no search of the whole zone, and took every spin–orbit shift from r²SCAN, so it doesn't test how the edges of Ca₃BiN are found here."]}, "run_times": ["structure search with the learned potential PET-MAD and D3 (184 atoms): 306 s on 16 vCPUs (AMD EPYC).", "r²SCAN+rVV10 potentials and edges of a bulk crystal in our DFT code (5 atoms): 5 s on 16 vCPUs (AMD EPYC).", "HSE06 band edges of a bulk crystal in our DFT code (5 atoms): 7 s on 16 vCPUs (AMD EPYC).", "r²SCAN+rVV10 relaxation of a slab in our DFT code, 5 runs (84 to 184 atoms): 139 to 1,665 s each on 16 vCPUs (AMD EPYC, Intel Xeon).", "r²SCAN+rVV10 single point of a slab in our DFT code, 2 runs (184 atoms): 352 to 505 s each on 60 vCPUs (Intel Xeon).", "r²SCAN+rVV10 single point of a slab in our DFT code, 3 runs (84 to 100 atoms): 134 to 375 s each on 16 vCPUs (AMD EPYC, Intel Xeon).", "HSE06 band edges of Ca₃BiN, at listed points and over the zone, in our DFT code (5 atoms): 8 s on 16 vCPUs (AMD EPYC).", "HSE06 band edges of Ca₃BiN over the zone, without and with spin–orbit coupling, each started from r²SCAN, in our DFT code (5 atoms): 58 s on 16 vCPUs (Intel Xeon)."]}